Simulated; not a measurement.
{"material": "P-4m2 AlInAs₂(100) [zincblende (110)] on Pnma LaRhO₃(001)", "family": "junctions of semiconductors and insulators", "design": {"substrate": "LaRhO3", "film": "AlInAs2", "fit": 1}, "method": "One abrupt interface between two stoichiometric slabs in vacuum, at 0 K, with the film strained to the substrate. Indices are on the axes of each space group's standard setting. Each crystal was relaxed beforehand in r²SCAN+rVV10 in VASP. The learned potential PET-MAD ranked its faces and endings, and with D3 chose the arrangement, and but for magnetic metals and some other magnets set the film's thinning and inner displacements and each slab's far face, which DFT holds as they are. r²SCAN+rVV10 in our DFT code (PAW, 480 eV, dipole correction) relaxed up to 6 Å on each side of the interface, and the same atoms of each slab alone, for up to three pairs of endings. The values are those of the pair with the highest work of separation less the cost of its two cuts, which is the potential's less what the bare slabs gain in DFT. Band edges are those of the unstrained bulk crystals in HSE06, plus any spin–orbit shift from r²SCAN in VASP, lined up by the atoms' potentials in each slab's middle, and followed to the interface along any field there.", "check_against_measurements": {"summary": "The valence offsets were compared with published measurements on 103 pairs, whatever face was measured, and the conduction offsets on 40, many of them derived from measured gaps. They were 0.91 and 0.93 eV off (root mean square). Half of the valence offsets were within 0.38 eV, but 19 missed by over 1 eV, and the worst by 3.9 eV. Sorted afterwards, those with a face that is said to be made neutral by a partly filled plane, or with a warning of a field, did no better than predicting no change, and those with a gap of over 6 eV were about 1.2 eV off. The work and the dipole are unchecked. About a fifth of the library was added after this comparison: most of its magnets, ordered alloys and semimetals, every crystal of over 24 atoms, and those with Pr, Nd or a noble gas.", "properties": {"valence offset": {"bar": "missed, with a mean error in a change of 0.92 eV, against a bar of 0.35 and 1.76 for predicting no change", "least_change_taken_as_resolved": "0.95 eV"}, "conduction offset": {"bar": "missed, with a mean error in a change of 0.70 eV, against a bar of 0.35 and 1.42 for predicting no change", "least_change_taken_as_resolved": "0.95 eV"}}}, "warnings": ["Under this face, AlInAs₂'s ordered cell has planes with unlike shares of In and Al, where a random alloy's are alike. So its bare levels and the values belong to this ordering and ending, and needn't be the alloy's.", "AlInAs₂ is a small ordered cell, which stands for a crystal whose mixed atoms are usually disordered. Its gap and band edges may differ from a random one's by a few tenths of an eV.", "Nothing tests how far the two crystals would react in time, or whether this interface could be grown. Other faces, endings or oxygen contents can give very different values."], "substrate": {"formula": "LaRhO3", "space_group": "Pnma", "lattice_lengths_A": [5.721, 7.881, 5.514], "face": "(001)", "cells_in_the_ending": 1, "outer_planes_before_relaxing": "O₂, O at 0.5 Å, La₂Rh₂ at 1.1 Å, O at 1.6 Å", "on_the_relaxed_bare_face": "each element's outermost atom lies at a depth of 0.0 Å for O, 0.8 Å for La and 1.0 Å for Rh", "hse06_gap_eV": 2.15, "r2scan_rvv10_gap_without_spin_orbit_coupling_eV": 0.87, "spin_orbit_coupling_included": true, "bare_ionisation_energy_eV": 5.55, "bare_electron_affinity_eV": 3.41}, "film": {"formula": "AlInAs2", "space_group": "P-4m2", "lattice_lengths_A": [4.14, 4.14, 5.898], "face": "(100)", "cells_in_the_ending": 1, "outer_planes_before_relaxing": "AlAs, InAs at 2.1 Å", "on_the_relaxed_bare_face": "each element's outermost atom lies at a depth of 0.0 Å for As, 0.8 Å for Al and 2.3 Å for In", "note": "The lattice lengths are the unstrained crystal's, and the bare levels the strained film's.", "hse06_gap_eV": 1.4, "r2scan_rvv10_gap_without_spin_orbit_coupling_eV": 1.22, "spin_orbit_coupling_included": true, "bare_ionisation_energy_eV": 5.3, "bare_electron_affinity_eV": 3.9}, "fit": "2 cells of AlInAs₂(100) on 1 of LaRhO₃(001), with [001] along [100], in 45.1 Å² and 128 atoms; the film is strained by −3.0% and −4.8% in the plane and +2.8% along its normal", "values": {"valence_offset_eV": 1.18, "conduction_offset_eV": 0.44, "work_of_separation_J_per_m2": 2.44, "shortest_distance_across_A": 1.81, "interface_dipole_eV": 0.93, "alignment": "staggered (type II), with the lower conduction edge in LaRhO₃ and the higher valence edge in AlInAs₂"}, "standard_errors": {}, "definitions": {"valence_offset_eV": "The film's valence edge less the substrate's.", "conduction_offset_eV": "The film's conduction edge less the substrate's.", "work_of_separation_J_per_m2": "The energy to part the interface into two relaxed slabs, with the film still strained.", "shortest_distance_across_A": "The shortest distance between an atom of the substrate and one of the film.", "interface_dipole_eV": "How far joining raises the film's levels against the substrate's, from where a common vacuum level puts them."}, "search": ["the learned potential PET-MAD, with D3's dispersion, relaxed 32 placings of 2 pairs of endings, and has a work of separation of 2.46 J/m² for this one", "LaRhO₃ ends, before relaxing and in one cell of its face, in O₂, O at 0.5 Å, La₂Rh₂ at 1.1 Å, O at 1.6 Å", "AlInAs₂ ends, before relaxing and in one cell of its face, in AlAs, InAs at 2.1 Å", "AlInAs₂'s indices are on its ordered cell's axes, and its (100) is the (110) face of its parent zincblende"], "other_endings": ["in the same DFT with AlInAs₂ ending in InAs, AlAs at 2.1 Å, which ranks 0.71 J/m² behind: valence offset +0.63 eV, conduction offset −0.12 eV, dipole +0.24 eV and work of separation 1.73 J/m², with a bare ionisation energy of 5.16 eV for AlInAs₂ and In–O nearest across (its joined cell's furthest atom, of In, moved 0.54 Å)"], "bonding": "shortest distance across 1.81 Å (Al–O, the film's atom first); contacts within 1.17 times their covalent radii and 0.7 Å of both atoms' shortest: Al–O 6.7 per nm² at 1.81–1.85 Å, As–Rh 4.4 per nm² at 2.50 Å", "structure": {"cell_A": [[5.721, 0.0, 0.0], [0.0, 7.881, 0.0], [0.0, 0.0, 60.48]], "symbols": "O O O La Rh Rh La O O O O O O La Rh Rh La O O O O O O La Rh Rh La O O O O O O La Rh Rh La O O O O O O La Rh Rh La O O O O O O La Rh Rh La O O O O O O La Rh Rh La O O O O O O La Rh Rh La O O O In As Al As In As Al As In As Al As In As Al As In As Al As In As Al As In As Al As In As Al As In As Al As In As Al As In As Al As In As Al As", "substrate_atoms": 80, "positions_from_the_learned_potential_A": [[0.98, 4.11, 7.23], [0.98, 7.74, 7.23], [2.73, 1.98, 7.74], [5.54, 5.93, 8.03], [2.68, 0.03, 8.24], [2.68, 3.93, 8.25], [0.28, 1.98, 8.05], [3.07, 5.92, 8.45], [4.54, 3.58, 9.2], [4.55, 0.38, 9.2], [1.72, 3.55, 9.94], [1.75, 0.35, 9.96], [0.17, 5.91, 10.32], [3.26, 1.97, 10.8], [5.71, 0.0, 10.87], [5.71, 3.94, 10.88], [2.56, 5.91, 10.92], [5.59, 1.97, 11.44], [4.0, 4.34, 11.97], [4.01, 7.48, 11.97], [1.15, 4.33, 12.57], [1.15, 7.49, 12.57], [2.73, 1.97, 13.11], [5.37, 5.91, 13.56], [2.86, 0.0, 13.64], [2.86, 3.94, 13.64], [0.35, 1.97, 13.73], [2.99, 5.91, 14.18], [4.57, 3.55, 14.72], [4.57, 0.39, 14.72], [1.71, 3.55, 15.32], [1.71, 0.39, 15.32], [0.13, 5.91, 15.86], [3.21, 1.97, 16.32], [0.0, 0.0, 16.4], [0.0, 3.94, 16.4], [2.51, 5.91, 16.48], [5.59, 1.97, 16.94], [4.01, 4.33, 17.48], [4.01, 7.49, 17.48], [1.15, 4.33, 18.08], [1.15, 7.49, 18.08], [2.73, 1.97, 18.62], [5.37, 5.91, 19.08], [2.86, 0.0, 19.16], [2.86, 3.94, 19.16], [0.35, 1.97, 19.24], [2.99, 5.91, 19.7], [4.57, 3.55, 20.24], [4.57, 0.39, 20.24], [1.71, 3.55, 20.84], [1.71, 0.39, 20.84], [0.13, 5.91, 21.38], [3.21, 1.97, 21.83], [0.0, 0.0, 21.92], [0.0, 3.94, 21.92], [2.51, 5.91, 22.0], [5.59, 1.97, 22.45], [4.01, 4.33, 22.99], [4.01, 7.49, 22.99], [1.13, 4.3, 23.61], [1.14, 7.52, 23.61], [2.7, 1.97, 24.12], [5.39, 5.91, 24.53], [2.88, 0.03, 24.68], [2.88, 3.91, 24.68], [0.32, 1.98, 24.78], [3.05, 5.91, 25.16], [4.53, 3.51, 25.83], [4.52, 0.45, 25.83], [1.79, 3.5, 26.39], [1.79, 0.45, 26.39], [0.29, 5.92, 26.84], [3.16, 1.97, 27.48], [0.1, 7.84, 27.49], [0.1, 4.0, 27.49], [2.64, 5.91, 27.4], [5.47, 1.98, 28.09], [4.22, 4.55, 28.62], [4.21, 7.29, 28.62], [3.08, 3.93, 52.57], [4.52, 5.9, 53.25], [5.48, 5.9, 50.99], [1.15, 3.93, 50.89], [2.64, 3.93, 48.76], [4.29, 5.9, 48.81], [5.49, 5.91, 46.66], [1.14, 3.93, 46.66], [2.62, 3.94, 44.53], [4.26, 5.91, 44.53], [5.49, 5.91, 42.41], [1.14, 3.93, 42.4], [2.62, 3.94, 40.28], [4.26, 5.91, 40.28], [5.49, 5.91, 38.15], [1.14, 3.93, 38.15], [2.62, 3.94, 36.02], [4.26, 5.91, 36.02], [5.54, 5.91, 33.94], [1.15, 3.92, 33.89], [2.72, 3.97, 31.81], [4.32, 5.91, 31.86], [5.03, 5.92, 29.52], [1.17, 4.14, 29.75], [3.08, 7.87, 52.57], [4.52, 1.96, 53.25], [5.48, 1.96, 50.99], [1.15, 7.87, 50.89], [2.64, 7.87, 48.76], [4.29, 1.96, 48.81], [5.49, 1.96, 46.66], [1.14, 7.87, 46.66], [2.62, 7.88, 44.53], [4.26, 1.97, 44.53], [5.49, 1.96, 42.41], [1.14, 7.87, 42.4], [2.62, 7.88, 40.28], [4.26, 1.97, 40.28], [5.49, 1.96, 38.15], [1.14, 7.87, 38.15], [2.62, 7.88, 36.02], [4.26, 1.97, 36.02], [5.46, 1.97, 33.88], [1.15, 0.03, 33.89], [2.71, 7.85, 31.81], [4.28, 1.97, 31.73], [0.15, 1.97, 29.83], [1.17, 7.68, 29.75]], "relaxed_positions_A": [[0.98, 4.11, 7.23], [0.98, 7.74, 7.23], [2.73, 1.98, 7.74], [5.54, 5.93, 8.03], [2.68, 0.03, 8.24], [2.68, 3.93, 8.25], [0.28, 1.98, 8.05], [3.07, 5.92, 8.45], [4.54, 3.58, 9.2], [4.55, 0.38, 9.2], [1.72, 3.55, 9.94], [1.75, 0.35, 9.96], [0.17, 5.91, 10.32], [3.26, 1.97, 10.8], [5.71, 0.0, 10.87], [5.71, 3.94, 10.88], [2.56, 5.91, 10.92], [5.59, 1.97, 11.44], [4.0, 4.34, 11.97], [4.01, 7.48, 11.97], [1.15, 4.33, 12.57], [1.15, 7.49, 12.57], [2.73, 1.97, 13.11], [5.37, 5.91, 13.56], [2.86, 0.0, 13.64], [2.86, 3.94, 13.64], [0.35, 1.97, 13.73], [2.99, 5.91, 14.18], [4.57, 3.55, 14.72], [4.57, 0.39, 14.72], [1.71, 3.55, 15.32], [1.71, 0.39, 15.32], [0.13, 5.91, 15.86], [3.21, 1.97, 16.32], [0.0, 0.0, 16.4], [0.0, 3.94, 16.4], [2.51, 5.91, 16.48], [5.59, 1.97, 16.94], [4.01, 4.33, 17.48], [4.01, 7.49, 17.48], [1.15, 4.33, 18.08], [1.15, 7.49, 18.08], [2.73, 1.97, 18.62], [5.37, 5.91, 19.08], [2.86, 0.0, 19.16], [2.86, 3.94, 19.16], [0.35, 1.97, 19.24], [2.99, 5.91, 19.7], [4.57, 3.55, 20.24], [4.57, 0.39, 20.24], [1.71, 3.55, 20.84], [1.71, 0.39, 20.84], [0.13, 5.91, 21.38], [3.21, 1.97, 21.83], [0.0, 0.0, 21.92], [0.0, 3.94, 21.92], [2.51, 5.91, 22.0], [5.59, 1.97, 22.45], [4.01, 4.33, 22.99], [4.01, 7.49, 22.99], [1.14, 4.3, 23.6], [1.14, 7.52, 23.6], [2.71, 1.97, 24.12], [5.39, 5.91, 24.53], [2.88, 0.03, 24.67], [2.88, 3.91, 24.67], [0.31, 1.97, 24.79], [3.03, 5.91, 25.13], [4.52, 3.52, 25.82], [4.52, 0.42, 25.82], [1.77, 3.49, 26.37], [1.77, 0.45, 26.37], [0.28, 5.91, 26.82], [3.12, 1.97, 27.5], [0.08, 7.82, 27.48], [0.08, 4.01, 27.48], [2.65, 5.91, 27.38], [5.44, 1.97, 28.09], [4.19, 4.55, 28.61], [4.19, 7.28, 28.61], [3.09, 3.94, 52.61], [4.53, 5.91, 53.29], [5.5, 5.91, 51.03], [1.16, 3.94, 50.93], [2.65, 3.94, 48.8], [4.3, 5.91, 48.85], [5.5, 5.91, 46.7], [1.16, 3.94, 46.7], [2.63, 3.94, 44.57], [4.27, 5.92, 44.57], [5.5, 5.91, 42.45], [1.16, 3.94, 42.45], [2.63, 3.94, 40.32], [4.27, 5.92, 40.32], [5.5, 5.91, 38.19], [1.16, 3.94, 38.19], [2.63, 3.94, 36.06], [4.27, 5.92, 36.06], [5.56, 5.91, 33.99], [1.17, 3.91, 33.91], [2.72, 3.98, 31.82], [4.33, 5.91, 31.92], [4.99, 5.91, 29.57], [1.13, 4.16, 29.75], [3.09, 7.88, 52.61], [4.53, 1.97, 53.29], [5.5, 1.97, 51.03], [1.16, 7.88, 50.93], [2.65, 7.88, 48.8], [4.3, 1.97, 48.85], [5.5, 1.97, 46.7], [1.16, 7.88, 46.7], [2.63, 7.88, 44.57], [4.27, 1.97, 44.57], [5.5, 1.97, 42.45], [1.16, 7.88, 42.45], [2.63, 7.88, 40.32], [4.27, 1.97, 40.32], [5.5, 1.97, 38.19], [1.16, 7.88, 38.19], [2.63, 7.88, 36.06], [4.27, 1.97, 36.06], [5.47, 1.97, 33.92], [1.17, 0.03, 33.91], [2.72, 7.84, 31.82], [4.29, 1.97, 31.76], [0.12, 1.97, 29.85], [1.13, 7.67, 29.75]], "largest_force_eV_per_A": 0.06}, "run_times": ["structure search with the learned potential PET-MAD and D3 (128 atoms): 258 s on 16 vCPUs (AMD EPYC).", "r²SCAN+rVV10 potentials and edges of a bulk crystal in our DFT code, 2 runs (4 to 20 atoms): 4 to 6 s each on 16 vCPUs (AMD EPYC).", "HSE06 band edges of a bulk crystal in our DFT code (20 atoms): 7 s on 60 vCPUs (AMD EPYC).", "HSE06 band edges of a bulk crystal in our DFT code (4 atoms): 7 s on 16 vCPUs (AMD EPYC).", "r²SCAN+rVV10 relaxation of a slab in our DFT code, 5 runs (48 to 128 atoms): 49 to 531 s each on 16 vCPUs (Intel Xeon).", "r²SCAN+rVV10 single point of a slab in our DFT code, 5 runs (48 to 128 atoms): 52 to 422 s each on 16 vCPUs (Intel Xeon)."]}